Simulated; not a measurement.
{"series": "Ordered monolayers: R–NH₂ → RNH₂*; bare Cu(111); 5.21 molecules per nm²", "what_changes": "the tail", "about": "These values are gathered from the members' own records, and the series may have further members that aren't given here. A pair of members is compared in the methods that have both. The methods disagree on it if two put it in opposite orders, each by more than any stated margin, and it's otherwise too close to tell if one is within that margin. Signs are counted likewise. A percentage is null where the mean size is within the margin. Agreement between methods doesn't show that they're right.", "quantities": [{"quantity": "the energy of the equation, per molecule, in eV", "members": [{"member": "R = butyl", "note": "Not every molecule has a bond to the face, going by distances.", "rev-vdW-DF2": -0.85, "r²SCAN+rVV10": -0.93, "optB88-vdW": -1.01, "BEEF-vdW": -0.57}, {"member": "R = phenyl", "note": "This layer is overcrowded: in rev-vdW-DF2 that of 4.55 per nm², at -0.84 eV a molecule, is lower even per area. Not every molecule has a bond to the face, going by distances.", "rev-vdW-DF2": -0.67, "r²SCAN+rVV10": -0.78, "optB88-vdW": -0.82, "BEEF-vdW": -0.41}, {"member": "R = octyl", "note": "Not every molecule has a bond to the face, going by distances.", "rev-vdW-DF2": -1.16, "r²SCAN+rVV10": -1.26, "optB88-vdW": -1.46, "BEEF-vdW": -0.83}, {"member": "R = octadecyl", "rev-vdW-DF2": -1.96, "r²SCAN+rVV10": -2.1, "optB88-vdW": -2.6, "BEEF-vdW": -1.39}], "agreement": {"margin": 0.1, "r²SCAN+rVV10 against rev-vdW-DF2": {"on_each_member's_sign": {"agree": 4, "disagree": 0}, "on_each_pair's_order": {"agree": 6, "disagree": 0}, "mean_difference": -0.108, "mean_absolute_difference_as_percent_of_the_mean_size": 9.3, "mean_absolute_difference_in_changes_between_members_as_percent_of_their_mean_size": 4.5}, "optB88-vdW against rev-vdW-DF2": {"on_each_member's_sign": {"agree": 4, "disagree": 0}, "on_each_pair's_order": {"agree": 6, "disagree": 0}, "mean_difference": -0.312, "mean_absolute_difference_as_percent_of_the_mean_size": 26.9, "mean_absolute_difference_in_changes_between_members_as_percent_of_their_mean_size": 38.5}, "BEEF-vdW against rev-vdW-DF2": {"on_each_member's_sign": {"agree": 4, "disagree": 0}, "on_each_pair's_order": {"agree": 6, "disagree": 0}, "mean_difference": 0.36, "mean_absolute_difference_as_percent_of_the_mean_size": 31.0, "mean_absolute_difference_in_changes_between_members_as_percent_of_their_mean_size": 23.4}}}, {"quantity": "the change of work function, in eV"}]}